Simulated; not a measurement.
{"formula": "Ca3Y3Ni4", "space_group": "Amm2", "property": "Bader charges", "method": {"name": "r²SCAN, with Bader's analysis of the density", "program": "our DFT code", "known_error": "In our tests on over 100 crystals, our DFT code's and VASP's mean charges of an element differed by 0.01 e in the median, and by about 0.3 e at most, in perchlorates, where our DFT code's match a calculation with all the electrons."}, "notes": ["Sites are numbered by element in the order of the structure's list, and are given only where an element's atoms differ by 0.05 e or more.", "A Bader charge is not an oxidation state: in a salt it's usually smaller, and in an alloy it also counts how the atoms share the space.", "Our own script averages the atoms' charges, and gives any maximum of the density on a bond between two like atoms of a non-metal or metalloid to those atoms.", "Electrons between the atoms, as in an electride, count as an atom's unless the density has a maximum there."], "structure": {"cell": {"a": 3.996, "b": 10.468, "c": 10.938}, "sites": [["Ca", "2a", 0, 0, 0], ["Ca", "4e", 0.5, 0.2462, 0.0886], ["Y", "2a", 0, 0, 0.6735], ["Y", "4d", 0, 0.1663, 0.3396], ["Ni", "2b", 0.5, 0, 0.2409], ["Ni", "2b", 0.5, 0, 0.4592], ["Ni", "4e", 0.5, 0.1157, 0.8267]], "relaxed_in": "r²SCAN", "starting_structure": "a guess, made by putting other elements into a known structure and scaling its cell"}, "values": {"mean_charges_e": {"Ca": 1.13, "Y": 1.19, "Ni": -1.74}, "charges_of_unlike_sites_e": {"Ca1": 1.22, "Ca2": 1.08, "Y1": 1.25, "Y2": 1.15}, "mean_basin_volumes_Å3": {"Ca": 16.3, "Y": 21.6, "Ni": 28.8}}, "ground_state": {"method": "r²SCAN", "program": "our DFT code", "energy_above_hull_meV_per_atom": 128, "magnetic_order": "none"}, "run_times": {"this_property": ["Our DFT code, r²SCAN single point with Bader charges (10 atoms, 400 k-points): 71 s on 4 vCPUs (AMD EPYC)."]}}